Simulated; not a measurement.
{"formula": "Ca2Ru2O7", "space_group": "Ima2", "property": "surface energy and band edges", "of": {"face": "(1 1 0)", "terminations": ["2.5 O (out of 3 O), with O at 0.27 Å beneath it as cut", "0.5 O (out of 3 O), with O at 1.34 Å, 2 O at 1.55 Å, CaRu3 at 1.86 Å, 2 O at 2.18 Å, O at 2.38 Å, 3 O at 3.76 Å and O at 4.04 Å beneath it as cut"]}, "method": {"name": "r²SCAN on a slab", "program": "dft"}, "notes": ["The cut shares one plane's atoms unevenly between the two sides, and a face that ends in a whole plane can have very different values.", "The cut breaks 11.2 Ca–O (2.22 to 2.86 Å) and 6.7 Ru–O (1.92 to 1.94 Å) bonds per nm², for the two new faces together.", "The slab's two sides differ, so its energy and stress are their means, and any pair of numbers is in the order of the terminations.", "The slab is bare and stoichiometric. A learned potential (PET-OMat) chose its cut.", "The remaining notes are on the crystal's structure and ground state.", "r²SCAN can choose the wrong magnetic order, or give one to a crystal that really has none."], "caution": "Some of these results are doubtful; see the notes after them.", "structure": {"cell": {"a": 10.087, "b": 7.385, "c": 7.158}, "sites": [["Ca", "4a", 0, 0, 0], ["Ca", "4b", 0.25, 0.2316, 0.2523], ["Ru", "4a", 0, 0, 0.5037], ["Ru", "4b", 0.25, 0.7497, 0.7536], ["O", "4b", 0.25, 0.6631, 0.5013], ["O", "8c", 0.0949, 0.229, 0.5], ["O", "8c", 0.1173, 0.57, 0.2031], ["O", "8c", 0.1186, 0.5609, 0.7931]], "relaxed_in": "r²SCAN", "starting_structure": "a guess, made by putting other elements into another crystal's structure, and relaxing or resizing it with learned potentials", "slab": {"atoms": 132, "thickness_A": 17.9, "surface_cell": {"a": 7.16, "b": 12.5, "gamma": 90.0}}}, "values": {"mean_surface_energy_J_per_m2": null, "ionisation_energy_eV": null, "electron_affinity_eV": null}, "ground_state": {"method": "r²SCAN", "program": "dft", "energy_above_hull_meV_per_atom": 0, "magnetic_order": "antiferromagnetic"}, "notes_on_the_results": {"notes": ["As cut, the slab has an electric field inside, from a polar cut or from charge that passes between its sides, and it wasn't relaxed. Another termination of this face needn't have one. Such a field tilts a slab's levels, and makes its energy depend on its thickness. So its figures are unreliable, and none is given as a value.", "The remaining notes are on the crystal's structure and ground state.", "The crystal's relaxation began in space group Imma with 22 atoms in the primitive cell, and didn't keep that symmetry.", "Without a U, the gap in r²SCAN of a compound with moments on an open d shell can be several times too narrow.", "The ground state leaves out spin–orbit coupling, which is strong on Ru, and can change or remove the moments, and with them the order and any gap."], "on_the_method": {"known_error": "None applies, since it gives no value."}}, "run_times": {"this_property": ["The learned potential PET-OMat, first guess at the structure, which DFT may not use (44 atoms): 9 s on 4 vCPUs (Intel Xeon).", "The learned potential PET-OMat, screening and relaxations of candidate slabs, 5 runs: from 2.6 min (at most 96 atoms, 1 face) to 10 min (at most 200 atoms, 5 faces) on 16 vCPUs (AMD EPYC), summing to 30 min.", "r²SCAN single point, 21 runs (spin-polarised): from 34 s (44 atoms, 60 k-points) to 21 min (132 atoms, 9 k-points, cell with vacuum) on 16 vCPUs (AMD EPYC), summing to 1.8 h.", "r²SCAN single point, 7 runs (132 atoms, spin-polarised, cell with vacuum): from 7.1 min to 19 min (both of those: 40 k-points) on 32 vCPUs (AMD EPYC), summing to 98 min.", "r²SCAN relaxation in a fixed cell, 7 runs (spin-polarised, cell with vacuum): from 2.9 min (88 atoms, 12 k-points, 7 steps) to 16 min (132 atoms, 15 k-points, 7 steps) on 16 vCPUs (AMD EPYC), summing to 50 min.", "r²SCAN relaxation in a fixed cell (132 atoms, 18 k-points, spin-polarised, cell with vacuum, 15 steps): 16 min on 32 vCPUs (AMD EPYC).", "HSE06 single point with band energies (44 atoms, 18 k-points, bands at 6 k-points, spin-polarised): 1.7 min on 32 vCPUs (AMD EPYC).", "r²SCAN single point with band energies, 3 runs (spin-polarised): from 12 s (44 atoms, 18 k-points, bands at 1 k-point) to 8.2 min (132 atoms, 12 k-points, bands at 17 k-points, cell with vacuum) on 16 vCPUs (AMD EPYC), summing to 8.9 min.", "r²SCAN single point with band energies (132 atoms, 40 k-points, bands at 17 k-points, spin-polarised, cell with vacuum): 16 min on 32 vCPUs (AMD EPYC).", "HSE06 single point, 2 runs (88 atoms, 6 k-points, spin-polarised, cell with vacuum): 9.1 to 9.8 min each on 32 vCPUs (AMD EPYC).", "HSE06 single point (88 atoms, 6 k-points, spin-polarised, cell with vacuum): 13 min on 16 vCPUs (AMD EPYC).", "Together these used 137 vCPU-hours.", "These runs were for 8 cuts of its faces together."]}}